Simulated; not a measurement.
{"property": "local vibrational modes of a defect", "host": "monoclinic HfO₂", "formula": "HfO2", "defect": "N on a site of O paired with an interstitial H", "symbol": "N_O–H_i", "charge": "+2", "space_group_of_the_host": "P2_1/c", "series": ["Local modes of an interstitial H paired with another defect, in monoclinic HfO₂", "Local modes of N_O–H_i in monoclinic HfO₂, by charge", "Local modes of N_O–H_i(+2) across hosts"], "method": "Every value is calculated by DFT, and not measured, in the plane-wave PAW program VASP 6.6.1, and is in the meta-GGA r²SCAN unless it's under another method's name. The cell has 96 sites, on the lattice of r²SCAN in our DFT code, with one mean-value k-point, a cutoff of 500 eV and the PAW files H_GW, Hf_sv_GW, N_GW_new and O_GW_new. Its charge has a uniform background, and its forces no correction for that. Each run began with a rough one in PBEsol, from neutral atoms, whose mismatch in charge can set off a BRMIX warning there. The form and spin that it starts from were the lowest at this charge in HSE06, in a search of many sites, shapes and spins in our DFT code, on an earlier build, in which this charge is stable for some Fermi levels. That leaves out states whose carrier spreads into the host's bands. Such a search misses a lower form in about 4% of cases. r²SCAN relaxed that start, and moved each light atom (H#1 and N#2) by ±0.02 Å along three axes. The other force constants began as the perfect supercell's in r²SCAN, with guessed springs for new bonds. Those that a local mode needs were then calculated, by further moves along it, until at least 95% of it lay along calculated moves. That analysis is by our own code. To compare methods, the screened hybrid HSE06 and the GGAs PBEsol and RPBE were each set to relax the defect in that cell, and to move it there along the highest of those modes, up to three (only the highest of a degenerate set), allowing for a small change in their shape. All keep that one lattice. Each method's own would change its values. A stretch's anharmonic levels solve Schrödinger's equation on r²SCAN's curve along that mode alone. That leaves out its coupling to bends, rotation and the neighbours' own motion, which matters most for H between two atoms or in a strong hydrogen bond. There is no dispersion term, spin–orbit coupling, temperature or zero-point expansion of the lattice.", "lab_check": "For modes of H, r²SCAN passed a check against 43 measured lines, mostly stretches, in Si, Ge, III–V and II–VI compounds and oxides. Taking the anharmonic fundamental where one is given, it was 3.3% off on average and 12% at worst, and its changes between defects in one host were 15% off, with the right sign in all 61 that were over 3%. Ten of those stretches have only a harmonic value, which was 5% too high on average. With the same anharmonic shifts, HSE06 was about 4% off (mostly too high), PBEsol 6% (mostly too low) and RPBE 3%. For modes of heavier atoms, r²SCAN passed a check against 45 measured lines in semiconductors, with none in an oxide. It found no mode for one. Its harmonic values of the rest were 2.0% off on average and 9% at worst, and its changes between defects in one host were 8% off, with the right sign in 269 of the 270 that were over 3%. HSE06 was about 2% off, and PBEsol and RPBE 3 to 4% too low. Over both H and heavier atoms, 45 isotope shifts were 4.6% off. Most of the measured lines were read in abstracts, reviews and tables, and no mode in a gap of the host's bands was among them.", "known_error": "In 95 defects in oxides, nitrides and other crystals with wide gaps, a cell of about twice this size changed local modes by 0.5% on average and 2.6% at most, but for one that relaxed otherwise. A 2×2×2 k-mesh changed those of about 120 defects by 0.2% on average and 3% at most. Harder PAW files at 950 eV changed 115 defects' modes by 0.5% on average and 7% at most. Moving every atom changed three defects' by at most 0.2%. A mode near a band's edge can count as local in one cell and not in another, and one can be missed if it's weakly localised, above all in a gap, or if it lies mostly on a displaced neighbour. Under 1,000 cm⁻¹ HSE06's values, which come from its forces, are now and then rough. ", "definitions": "A local mode here lies outside the perfect crystal's phonon bands (over 1% above their top, or in a gap and 2.5% clear of them), and has at least 30% of its kinetic energy on the light atoms and their neighbours. The defect's other atoms may have modes of their own, which are given apart, and only where they were calculated and lie over 2% above the bands. The point group is that of the atoms within about 3 Å of the defect, to 0.05 Å. Modes that it makes degenerate are given as one, at their mean, since the cell's shape and its k-points can split them, and can lower the point group too. Wavenumbers are harmonic unless they're called anharmonic, and are for each element's commonest isotope. Whether a mode shows in infrared absorption or Raman scattering isn't calculated. A light atom's force constants and own wavenumbers are with every other atom held, along its three principal axes, and aren't lines of a spectrum. Its quartiles are those of the wavenumbers among which its kinetic energy along that axis is shared once all atoms move. Inside the host's bands these are rough, since they rest mostly on the perfect crystal's force constants, and are no sharp lines. A small v is a vacancy.", "structure_in_r²SCAN": {"shape": "One H lies between the sites, with 1 N at 1.02 Å and 3 O at 1.98 to 2.18 Å. One N lies 0.96 Å from a 3-fold site of O, with 1 H at 1.02 Å, 1 O at 1.49 Å and 2 Hf at 2.17 to 2.27 Å. Those two atoms are 1.02 Å apart.", "point_group": "C1", "atoms_Å": {"H#1": "0.000 0.000 0.000", "N#2": "0.558 -0.849 -0.091", "O#3": "0.438 -1.470 1.257", "Hf#4": "-0.658 -2.622 -0.349", "Hf#5": "2.498 0.171 -0.684", "O#6": "1.240 1.716 -0.068"}, "largest_force_left_eV/Å": 0.005}, "electrons_in_r²SCAN": {"net_spin_μB": 0, "least_gap_within_one_spin_at_the_k_point_eV": 4.29, "energies_of_other_net_spins_above_it_unrelaxed_eV": {"2 μB": 4.0}}, "top_of_the_host's_phonon_bands_in_r²SCAN": "820 cm⁻¹, from the force constants of a perfect cell of 144 sites. Those lack the long-range field of the longest longitudinal optical waves, which may lie higher, or in a gap. Without that field a gap among the optical bands can also close, and a mode in it then isn't listed.", "local_modes": [{"r²SCAN_wavenumber_cm⁻¹": 3402, "degeneracy": 1, "lies": "315% above the host's phonon bands", "motion": "It mainly stretches N#2–H#1.", "shares_of_its_kinetic_energy": {"H#1": 0.93, "N#2": 0.07}, "moves_for_a_longest_of_1": {"H#1": "-0.55 0.83 0.11", "N#2": "0.04 -0.06 -0.01"}, "changes_of_bonds_with_those_moves": {"H#1–N#2": 1.07}, "isotopes_in_r²SCAN": [{"change": "D in place of H at H#1", "wavenumber_cm⁻¹": 2485, "shift_cm⁻¹": -916.3, "ratio_of_H's_to_D's": 1.369}, {"change": "¹⁵N in place of ¹⁴N at N#2", "wavenumber_cm⁻¹": 3394, "shift_cm⁻¹": -7.4}], "anharmonic_in_r²SCAN": {"fundamental_cm⁻¹": 3252, "change_from_the_harmonic_%": -4.4, "first_overtone_cm⁻¹": 6349, "fundamental_with_D_cm⁻¹": 2406, "ratio_of_H's_to_D's": 1.352, "change_in_N#2–H#1_in_Å_and_energy_in_eV": ["-0.261 2.612", "-0.131 0.462", "0.000 0.000", "0.131 0.260", "0.261 0.806", "0.392 1.422"]}, "by_method_cm⁻¹": {"r²SCAN": 3402, "HSE06": 3451, "PBEsol": 3243, "RPBE": 3343}, "methods'_range_as_%_of_their_mean": 6.2}, {"r²SCAN_wavenumber_cm⁻¹": 1459, "degeneracy": 1, "lies": "78% above the host's phonon bands", "motion": "H#1 moves across its bond to N#2: a bend, or wag.", "shares_of_its_kinetic_energy": {"H#1": 0.92, "N#2": 0.04, "O#3": 0.04}, "moves_for_a_longest_of_1": {"H#1": "0.19 0.30 -0.93", "N#2": "-0.03 0.02 0.04"}, "isotopes_in_r²SCAN": [{"change": "D in place of H at H#1", "wavenumber_cm⁻¹": 1075, "shift_cm⁻¹": -384.0, "ratio_of_H's_to_D's": 1.357}, {"change": "¹⁵N in place of ¹⁴N at N#2", "wavenumber_cm⁻¹": 1457, "shift_cm⁻¹": -2.1}, {"change": "¹⁸O in place of ¹⁶O at O#3", "wavenumber_cm⁻¹": 1457, "shift_cm⁻¹": -2.8}], "by_method_cm⁻¹": {"r²SCAN": 1459, "HSE06": 1482, "PBEsol": 1399, "RPBE": 1419}, "methods'_range_as_%_of_their_mean": 5.8}, {"r²SCAN_wavenumber_cm⁻¹": 874, "degeneracy": 1, "lies": "7% above the host's phonon bands", "motion": "It mainly stretches O#3–N#2.", "shares_of_its_kinetic_energy": {"N#2": 0.49, "O#3": 0.37, "H#1": 0.11}, "moves_for_a_longest_of_1": {"H#1": "-0.89 -0.36 -0.28", "N#2": "0.18 0.36 -0.42", "O#3": "0.03 -0.19 0.43"}, "changes_of_bonds_with_those_moves": {"N#2–O#3": 1.01, "N#2–Hf#4": 0.35, "N#2–Hf#5": -0.43}, "isotopes_in_r²SCAN": [{"change": "D in place of H at H#1", "wavenumber_cm⁻¹": 867, "shift_cm⁻¹": -7.6, "ratio_of_H's_to_D's": 1.009}, {"change": "¹⁵N in place of ¹⁴N at N#2", "wavenumber_cm⁻¹": 860, "shift_cm⁻¹": -13.9}, {"change": "¹⁸O in place of ¹⁶O at O#3", "wavenumber_cm⁻¹": 857, "shift_cm⁻¹": -17.1}], "by_method_cm⁻¹": {"r²SCAN": 874, "HSE06": 945, "PBEsol": 878, "RPBE": 856}, "methods'_range_as_%_of_their_mean": 10.1}], "light_atoms_in_r²SCAN": [{"atom": "H#1", "neighbours_Å": {"N#2": 1.02}, "nearest_N_O_or_F_that_it_faces": "O#6, at 2.12 Å from it and 2.65 Å from N#2, with an angle of 111° at the H", "principal_axes": [{"axis": "-0.55 0.83 0.10", "force_constant_eV/Å²": 40.1, "own_wavenumber_cm⁻¹": 3291, "quartiles_cm⁻¹": [3400, 3400, 3400]}, {"axis": "-0.23 -0.27 0.93", "force_constant_eV/Å²": 7.31, "own_wavenumber_cm⁻¹": 1404, "quartiles_cm⁻¹": [1460, 1460, 1460]}, {"axis": "0.80 0.49 0.34", "force_constant_eV/Å²": 2.29, "own_wavenumber_cm⁻¹": 786, "quartiles_cm⁻¹": [790, 810, 810]}], "harmonic_zero_point_energy_saved_by_D_meV": 97}, {"atom": "N#2", "neighbours_Å": {"H#1": 1.02, "O#3": 1.489, "Hf#4": 2.166, "Hf#5": 2.27}, "principal_axes": [{"axis": "-0.48 0.88 0.04", "force_constant_eV/Å²": 50.8, "own_wavenumber_cm⁻¹": 993, "quartiles_cm⁻¹": [380, 430, 510]}, {"axis": "-0.61 -0.36 0.70", "force_constant_eV/Å²": 25.6, "own_wavenumber_cm⁻¹": 705, "quartiles_cm⁻¹": [350, 670, 870]}, {"axis": "0.63 0.31 0.71", "force_constant_eV/Å²": 15.3, "own_wavenumber_cm⁻¹": 545, "quartiles_cm⁻¹": [300, 570, 610]}]}], "bonds_by_method_Å": {"H#1–N#2": {"r²SCAN": 1.02, "HSE06": 1.018, "PBEsol": 1.036, "RPBE": 1.025}, "H#1···O#6": {"r²SCAN": 2.118, "HSE06": 2.111, "PBEsol": 2.094, "RPBE": 2.133}}, "host_crystal": {"primitive_cell_Å": ["5.1136 0.0000 -0.0068", "0.0000 5.1816 0.0000", "-0.8647 0.0000 5.2237"], "supercell_matrices": {"96 sites": [[0, 0, -2], [2, 0, 1], [-1, -2, 0]]}}, "run_times": ["r²SCAN relaxation, force constants and local modes, in VASP, in the small cell (97 atoms): 3,569 s on 32 vCPUs (AMD EPYC).", "HSE06 relaxation and displacements, in VASP, in the small cell (97 atoms): 3,685 s on 32 vCPUs (AMD EPYC).", "PBEsol relaxation and displacements, in VASP, in the small cell (97 atoms): 2,273 s on 16 vCPUs (AMD EPYC).", "RPBE relaxation and displacements, in VASP, in the small cell (97 atoms): 1,251 s on 16 vCPUs (AMD EPYC).", "r²SCAN single point at another spin, in VASP, in the small cell (97 atoms): 161 s on 32 vCPUs (AMD EPYC)."]}